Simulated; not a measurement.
{"material": "I4/mcm TiSb₂(110) on C2/m MgV₂O₆(001)", "family": "metals on semiconductors and insulators", "design": {"substrate": "MgV2O6", "film": "TiSb2", "fit": 1}, "method": "One abrupt interface between two stoichiometric slabs in vacuum, at 0 K, with the film strained to the substrate. Each crystal was relaxed beforehand in r²SCAN+rVV10 in VASP. The learned potential PET-MAD ranked its faces and endings, and with D3 chose the arrangement, and but for a ferromagnet set the film's thinning and inner displacements and each slab's far face, which DFT holds as they are. r²SCAN+rVV10 in our DFT code (PAW, 480 eV, dipole correction) relaxed up to 6 Å on each side of the interface, and the same atoms of each slab alone, for up to three pairs of endings. The values are those of the pair with the highest work of separation less what its two cuts cost in the potential. Band edges are those of the unstrained bulk crystals in HSE06, plus any spin–orbit shift from r²SCAN in VASP, lined up by the atoms' potentials in each slab's middle, and followed to the interface along any field there.", "check_against_measurements": {"summary": "The barriers were compared with published measurements on 249 pairs, whatever face was measured and with a pair's two barriers related by its measured gap, and were 0.45 eV off for electrons and 0.53 for holes (root mean square), with the largest misses on wide gaps. Their differences between two substrates under one metal beat predicting none, though for electrons only narrowly without the gaps of over 5 eV, but those between two metals on one substrate didn't: they were 0.44 eV off against 0.38, though 70% of those measured at 0.2 eV or more had the right sign. The works were compared with those of 62 pairs, mostly from liquid drops on ceramics or glass and then raised by 28% (the median by which the solid metals' calculated surface energies exceed their liquids' measured surface tensions), and were 0.76 J/m² too high on average, most of all on nitrides, SiC and diamond, and their differences were worse than predicting none (1.04 against 0.54 J/m²). The dipole is unchecked. Where two metals' barriers were calculated to differ by 0.65 eV or more, the measured difference was typically a third of that, so a ranking of metals is the calculation's, and may not hold in real contacts. The 25 electron barriers that were calculated at 0.6 eV or less, with 1.5 eV or more for holes, were 0.5 eV too low on average. About a fifth of the library was added after this comparison: most of its magnets, ordered alloys and semimetals, every crystal of over 24 atoms, and those with Pr, Nd or a noble gas. Eleven electron barriers with those metals, seven of them Cr's, were then 0.77 eV off, or 0.43 without Cr on BN, which was 2.2 eV too low. Three more were stopped unfinished.", "properties": {"electron barrier": {"bar": "missed, with an error in a change of substrate of 0.63 eV, against a bar of 0.40 and 1.31 for predicting no change", "least_change_taken_as_resolved": "0.65 eV"}, "hole barrier": {"bar": "missed, with an error in a change of substrate of 0.80 eV, against a bar of 0.40 and 1.71 for predicting no change", "least_change_taken_as_resolved": "0.8 eV"}}, "failed": {"a barrier's change between two metals on one substrate": "an error of 0.44 eV, against a bar of 0.40 and 0.38 for predicting no change", "work of separation": "an error in a change of 1.04 J/m², against a bar of 0.45 and 0.54 for predicting no change"}}, "warnings": ["Nothing tests whether the two crystals would react, or whether this interface could be grown. Other faces, endings or oxygen contents can give very different values."], "caution": "Some of these results are doubtful; see the notes after them.", "substrate": {"formula": "MgV2O6", "space_group": "C2/m", "lattice_lengths_A": [9.242, 3.469, 6.634], "face": "(001)", "cells_in_the_ending": 1, "outer_planes_before_relaxing": "O, V at 0.5 Å, O at 0.9 Å, O at 2.0 Å", "hse06_gap_eV": 3.98, "spin_orbit_coupling_included": false, "bare_ionisation_energy_eV": 8.02, "bare_electron_affinity_eV": 4.04}, "film": {"formula": "TiSb2", "space_group": "I4/mcm", "lattice_lengths_A": [6.677, 6.677, 5.785], "face": "(110)", "cells_in_the_ending": 1, "outer_planes_before_relaxing": "Sb, Ti₂ at 0.9 Å, Sb at 1.9 Å", "bare_work_function_eV": 4.87}, "fit": "3 cells of TiSb₂(110) on 5 of MgV₂O₆(001), with [1-10] along [100], in 80.1 Å² and 189 atoms; the film is strained by −0.1% and −2.1% in the plane and +0.7% along its normal", "values": {"electron_barrier_eV": 0.54, "hole_barrier_eV": 3.44, "work_of_separation_J_per_m2": 1.21, "shortest_distance_across_A": 1.96, "interface_dipole_eV": 0.29}, "standard_errors": {}, "definitions": {"electron_barrier_eV": "The substrate's conduction edge less the Fermi level.", "hole_barrier_eV": "The Fermi level less the substrate's valence edge.", "work_of_separation_J_per_m2": "The energy to part the interface into two relaxed slabs, with the film still strained.", "shortest_distance_across_A": "The shortest distance between an atom of the substrate and one of the film.", "interface_dipole_eV": "How far joining raises the film's levels against the substrate's, from where a common vacuum level puts them."}, "search": ["the learned potential PET-MAD, with D3's dispersion, relaxed 32 placings of 2 pairs of endings, and has a work of separation of 1.20 J/m² for this one", "MgV₂O₆ ends, before relaxing and in one cell of its face, in O, V at 0.5 Å, O at 0.9 Å, O at 2.0 Å", "TiSb₂ ends, before relaxing and in one cell of its face, in Sb, Ti₂ at 0.9 Å, Sb at 1.9 Å"], "other_endings": ["in the same DFT with TiSb₂ ending in Sb₂, Sb at 1.4 Å, Ti₂ at 2.4 Å, which ranks 0.90 J/m² behind: electron barrier 1.30 eV, hole barrier 2.68 eV, dipole −0.33 eV and work of separation 0.31 J/m²"], "bonding": "shortest distance across 1.96 Å (Ti–O, the film's atom first); contacts within 1.17 times their covalent radii and 0.7 Å of both atoms' shortest: Ti–O 8.7 per nm² at 1.96–2.29 Å, Sb–O 2.5 per nm² at 2.14–2.17 Å, Ti–V 2.5 per nm² at 2.69–2.76 Å, Sb–V 1.2 per nm² at 3.27 Å", "structure": {"cell_A": [[0.0, 9.242, 0.0], [-8.672, 4.621, 0.0], [0.0, 0.0, 44.8]], "symbols": "O V O O Mg O O V O O V O O Mg O O V O O V O O Mg O O V O O V O O Mg O O V O O V O O Mg O O V O O V O O Mg O O V O O V O O Mg O O V O O V O O Mg O O V O O V O O Mg O O V O O V O O Mg O O V O O V O O Mg O O V O O V O O Mg O O V O O V O O Mg O O V O O V O O Mg O O V O O V O O Mg O O V O Sb Sb Sb Ti Ti Sb Sb Sb Sb Ti Ti Sb Sb Sb Sb Ti Ti Sb Sb Sb Sb Ti Ti Sb Sb Sb Sb Ti Ti Sb Sb Sb Sb Ti Ti Sb Sb Sb Sb Ti Ti Sb Sb Sb Sb Ti Ti Sb Sb Sb Sb Ti Ti Sb", "substrate_atoms": 135, "positions_from_the_learned_potential_A": [[-5.2, 10.29, 6.61], [-3.47, 10.53, 7.26], [-3.46, 2.84, 7.73], [-3.47, 9.61, 8.66], [-3.47, 3.94, 9.42], [-5.2, 2.8, 10.12], [-5.2, 9.6, 11.16], [-5.2, 11.22, 11.57], [-3.47, 2.22, 12.11], [-5.2, 3.66, 12.86], [-3.47, 3.93, 13.39], [-5.2, 10.18, 13.79], [-3.47, 3.1, 14.85], [-5.2, 11.2, 15.52], [-3.47, 10.07, 16.2], [-5.2, 2.99, 17.26], [-5.2, 4.62, 17.66], [-5.2, 9.5, 18.19], [-3.47, 10.94, 18.94], [-5.22, 11.2, 19.47], [-5.19, 3.56, 19.93], [-5.23, 10.34, 20.94], [-6.97, 9.28, 21.58], [-3.34, 3.47, 22.54], [-3.57, 10.1, 23.28], [-3.74, 2.41, 23.78], [-5.43, 11.94, 24.37], [-3.47, 5.67, 6.61], [-1.73, 5.91, 7.26], [-1.73, 7.46, 7.73], [-1.73, 4.99, 8.66], [-1.74, 8.56, 9.42], [-3.47, 7.42, 10.12], [-3.47, 4.98, 11.16], [-3.47, 6.6, 11.57], [-1.73, 6.85, 12.11], [-3.47, 8.28, 12.86], [-1.73, 8.55, 13.39], [-3.47, 5.56, 13.79], [-1.73, 7.72, 14.85], [-3.47, 6.58, 15.52], [-1.73, 5.45, 16.2], [-3.47, 7.61, 17.26], [-3.47, 9.24, 17.66], [-3.47, 4.88, 18.19], [-1.73, 6.32, 18.94], [-3.47, 6.54, 19.48], [-3.5, 8.16, 19.88], [-3.5, 5.71, 20.94], [-5.19, 4.65, 21.64], [-1.72, 8.14, 22.12], [-1.7, 5.68, 23.24], [-1.73, 7.29, 23.54], [-3.36, 7.56, 24.31], [-1.73, 1.05, 6.61], [-8.67, 5.91, 7.26], [-8.67, 7.46, 7.73], [-8.67, 4.99, 8.66], [-0.0, 3.94, 9.42], [-1.73, 2.8, 10.12], [-1.73, 9.6, 11.16], [-1.73, 1.97, 11.57], [-8.67, 6.85, 12.11], [-1.73, 3.66, 12.86], [-8.67, 8.55, 13.39], [-1.73, 0.94, 13.79], [-8.67, 7.72, 14.85], [-1.73, 1.96, 15.52], [-8.67, 5.45, 16.2], [-1.73, 2.99, 17.26], [-1.73, 4.62, 17.66], [-1.73, 9.5, 18.19], [-0.0, 1.7, 18.94], [-1.73, 1.99, 19.42], [-1.74, 3.61, 19.84], [-1.73, 1.18, 20.89], [-3.43, 9.36, 21.44], [-8.61, 8.15, 22.26], [-0.19, 1.04, 23.26], [-8.51, 7.22, 23.64], [-1.05, 3.22, 24.82], [-8.67, 10.29, 6.61], [-6.93, 10.53, 7.26], [-6.93, 12.08, 7.73], [-6.93, 9.61, 8.66], [-6.94, 3.94, 9.42], [-8.67, 12.05, 10.12], [-8.67, 9.6, 11.16], [-8.67, 11.22, 11.57], [-6.94, 11.47, 12.11], [-0.0, 8.28, 12.86], [-6.94, 3.93, 13.39], [-0.0, 5.56, 13.79], [-6.94, 12.34, 14.85], [-8.67, 11.2, 15.52], [-6.94, 10.07, 16.2], [-8.67, 12.23, 17.26], [-8.67, 13.86, 17.66], [-8.67, 9.5, 18.19], [-6.94, 10.94, 18.94], [-0.0, 6.58, 19.45], [-8.66, 12.83, 19.83], [-8.65, 10.4, 20.93], [-1.75, 4.56, 21.59], [-6.97, 12.84, 22.31], [-7.21, 10.14, 23.56], [-7.12, 11.89, 23.68], [-0.12, 7.62, 24.37], [-6.94, 5.67, 6.61], [-5.2, 5.91, 7.26], [-5.2, 7.46, 7.73], [-5.2, 4.99, 8.66], [-5.21, 8.56, 9.42], [-6.94, 7.42, 10.12], [-6.94, 4.98, 11.16], [-6.94, 6.6, 11.57], [-5.2, 6.85, 12.11], [-6.94, 8.28, 12.86], [-5.2, 8.55, 13.39], [-6.94, 5.56, 13.79], [-5.2, 7.72, 14.85], [-6.94, 6.58, 15.52], [-5.2, 5.45, 16.2], [-6.94, 7.61, 17.26], [-6.94, 9.24, 17.66], [-6.94, 4.88, 18.19], [-5.2, 6.32, 18.94], [-6.93, 6.59, 19.46], [-6.93, 8.21, 19.86], [-6.9, 5.79, 20.95], [-8.67, 4.72, 21.46], [-5.51, 8.16, 22.53], [-4.99, 5.49, 23.59], [-5.16, 7.23, 23.86], [-6.97, 7.14, 24.72], [-4.24, 6.75, 38.19], [-4.24, 3.72, 38.19], [-4.22, 9.85, 36.9], [-5.68, 7.55, 35.79], [-2.79, 7.54, 35.78], [-4.24, 5.23, 34.93], [-4.22, 11.27, 33.45], [-4.25, 8.43, 33.45], [-4.24, 5.23, 32.01], [-2.79, 7.54, 31.08], [-5.68, 7.54, 31.07], [-4.22, 9.86, 30.16], [-4.27, 6.63, 28.74], [-4.21, 3.8, 28.69], [-4.24, 9.87, 27.2], [-5.83, 7.54, 26.46], [-3.06, 7.47, 26.32], [-4.35, 5.11, 25.6], [-7.13, 11.37, 38.19], [-7.13, 8.34, 38.19], [-7.11, 5.23, 36.9], [-8.57, 12.17, 35.79], [-5.68, 12.16, 35.78], [-7.13, 9.85, 34.93], [-7.11, 6.65, 33.45], [-7.14, 13.05, 33.45], [-7.13, 9.85, 32.01], [-5.68, 12.16, 31.08], [-8.57, 12.16, 31.07], [-7.15, 5.21, 30.17], [-7.13, 11.27, 28.74], [-7.15, 8.44, 28.76], [-7.17, 5.14, 27.28], [-8.66, 12.19, 26.35], [-5.69, 12.12, 26.35], [-7.23, 9.88, 25.7], [-1.35, 2.13, 38.19], [-1.35, 8.34, 38.19], [-1.33, 5.23, 36.9], [-2.79, 2.93, 35.79], [-8.57, 7.54, 35.78], [-1.35, 9.85, 34.93], [-1.33, 6.65, 33.45], [-1.36, 3.81, 33.45], [-1.34, 9.85, 32.01], [-8.57, 7.54, 31.08], [-2.79, 2.92, 31.07], [-1.36, 5.24, 30.16], [-1.33, 2.03, 28.72], [-1.38, 8.44, 28.72], [-1.39, 5.31, 27.25], [-2.58, 2.96, 26.27], [-8.51, 7.48, 26.39], [-1.7, 9.79, 25.64]], "relaxed_positions_A": [[-5.2, 10.29, 6.61], [-3.47, 10.53, 7.26], [-3.46, 2.84, 7.73], [-3.47, 9.61, 8.66], [-3.47, 3.94, 9.42], [-5.2, 2.8, 10.12], [-5.2, 9.6, 11.16], [-5.2, 11.22, 11.57], [-3.47, 2.22, 12.11], [-5.2, 3.66, 12.86], [-3.47, 3.93, 13.39], [-5.2, 10.18, 13.79], [-3.47, 3.1, 14.85], [-5.2, 11.2, 15.52], [-3.47, 10.07, 16.2], [-5.2, 2.99, 17.26], [-5.2, 4.62, 17.66], [-5.2, 9.5, 18.19], [-3.47, 10.94, 18.94], [-5.21, 11.2, 19.49], [-5.19, 3.57, 19.92], [-5.21, 10.37, 20.94], [-6.98, 9.25, 21.61], [-3.39, 3.47, 22.52], [-3.44, 10.06, 23.35], [-3.7, 2.39, 23.8], [-5.4, 11.87, 24.31], [-3.47, 5.67, 6.61], [-1.73, 5.91, 7.26], [-1.73, 7.46, 7.73], [-1.73, 4.99, 8.66], [-1.74, 8.56, 9.42], [-3.47, 7.42, 10.12], [-3.47, 4.98, 11.16], [-3.47, 6.6, 11.57], [-1.73, 6.85, 12.11], [-3.47, 8.28, 12.86], [-1.73, 8.55, 13.39], [-3.47, 5.56, 13.79], [-1.73, 7.72, 14.85], [-3.47, 6.58, 15.52], [-1.73, 5.45, 16.2], [-3.47, 7.61, 17.26], [-3.47, 9.24, 17.66], [-3.47, 4.88, 18.19], [-1.73, 6.32, 18.94], [-3.47, 6.55, 19.49], [-3.5, 8.17, 19.88], [-3.49, 5.72, 20.94], [-5.13, 4.59, 21.69], [-1.72, 8.08, 22.12], [-1.63, 5.55, 23.28], [-1.7, 7.16, 23.53], [-3.33, 7.47, 24.27], [-1.73, 1.05, 6.61], [-8.67, 5.91, 7.26], [-8.67, 7.46, 7.73], [-8.67, 4.99, 8.66], [-0.0, 3.94, 9.42], [-1.73, 2.8, 10.12], [-1.73, 9.6, 11.16], [-1.73, 1.97, 11.57], [-8.67, 6.85, 12.11], [-1.73, 3.66, 12.86], [-8.67, 8.55, 13.39], [-1.73, 0.94, 13.79], [-8.67, 7.72, 14.85], [-1.73, 1.96, 15.52], [-8.67, 5.45, 16.2], [-1.73, 2.99, 17.26], [-1.73, 4.62, 17.66], [-1.73, 9.5, 18.19], [0.0, 1.7, 18.94], [-1.73, 1.98, 19.44], [-1.74, 3.6, 19.84], [-1.75, 1.17, 20.9], [-3.44, 9.25, 21.55], [-8.59, 8.09, 22.24], [-0.31, 0.98, 23.33], [-8.55, 7.16, 23.65], [-1.09, 3.18, 24.79], [-8.67, 10.29, 6.61], [-6.93, 10.53, 7.26], [-6.93, 12.08, 7.73], [-6.93, 9.61, 8.66], [-6.94, 3.94, 9.42], [-8.67, 12.05, 10.12], [-8.67, 9.6, 11.16], [-8.67, 11.22, 11.57], [-6.94, 11.47, 12.11], [0.0, 8.28, 12.86], [-6.94, 3.93, 13.39], [0.0, 5.56, 13.79], [-6.94, 12.34, 14.85], [-8.67, 11.2, 15.52], [-6.94, 10.07, 16.2], [-8.67, 12.23, 17.26], [-8.67, 13.86, 17.66], [-8.67, 9.5, 18.19], [-6.94, 10.94, 18.94], [0.0, 6.59, 19.47], [-8.66, 12.84, 19.84], [-8.64, 10.41, 20.93], [-1.73, 4.47, 21.63], [-6.97, 12.89, 22.3], [-7.21, 10.18, 23.48], [-7.1, 11.92, 23.66], [-0.1, 7.6, 24.35], [-6.94, 5.67, 6.61], [-5.2, 5.91, 7.26], [-5.2, 7.46, 7.73], [-5.2, 4.99, 8.66], [-5.21, 8.56, 9.42], [-6.94, 7.42, 10.12], [-6.94, 4.98, 11.16], [-6.94, 6.6, 11.57], [-5.2, 6.85, 12.11], [-6.94, 8.28, 12.86], [-5.2, 8.55, 13.39], [-6.94, 5.56, 13.79], [-5.2, 7.72, 14.85], [-6.94, 6.58, 15.52], [-5.2, 5.45, 16.2], [-6.94, 7.61, 17.26], [-6.94, 9.24, 17.66], [-6.94, 4.88, 18.19], [-5.2, 6.32, 18.94], [-6.93, 6.6, 19.48], [-6.92, 8.22, 19.86], [-6.92, 5.82, 20.96], [-8.71, 4.66, 21.54], [-5.4, 8.23, 22.5], [-5.01, 5.53, 23.55], [-5.16, 7.26, 23.84], [-7.01, 7.1, 24.69], [-4.22, 6.76, 38.2], [-4.23, 3.73, 38.2], [-4.2, 9.86, 36.91], [-5.66, 7.55, 35.8], [-2.77, 7.54, 35.79], [-4.22, 5.24, 34.94], [-4.21, 11.28, 33.46], [-4.24, 8.43, 33.46], [-4.22, 5.24, 32.03], [-2.77, 7.55, 31.09], [-5.67, 7.55, 31.08], [-4.21, 9.86, 30.15], [-4.23, 6.64, 28.74], [-4.24, 3.8, 28.7], [-4.29, 9.86, 27.22], [-5.8, 7.51, 26.44], [-3.05, 7.44, 26.22], [-4.37, 5.08, 25.54], [-7.11, 11.38, 38.2], [-7.12, 8.35, 38.2], [-7.09, 5.24, 36.91], [-8.55, 12.18, 35.8], [-5.66, 12.16, 35.79], [-7.11, 9.86, 34.94], [-7.1, 6.66, 33.46], [-7.13, 13.06, 33.46], [-7.11, 9.86, 32.03], [-5.67, 12.17, 31.09], [-8.56, 12.17, 31.08], [-7.12, 5.23, 30.17], [-7.12, 11.27, 28.74], [-7.13, 8.44, 28.75], [-7.16, 5.14, 27.27], [-8.62, 12.2, 26.3], [-5.7, 12.1, 26.32], [-7.18, 9.81, 25.62], [-1.33, 2.14, 38.2], [-1.33, 8.35, 38.2], [-1.31, 5.24, 36.91], [-2.77, 2.93, 35.8], [-8.55, 7.54, 35.79], [-1.33, 9.86, 34.94], [-1.32, 6.66, 33.46], [-1.35, 3.81, 33.46], [-1.33, 9.86, 32.03], [-8.56, 7.55, 31.09], [-2.78, 2.93, 31.08], [-1.35, 5.25, 30.16], [-1.32, 2.07, 28.71], [-1.35, 8.46, 28.71], [-1.32, 5.34, 27.25], [-2.59, 3.02, 26.24], [-8.52, 7.5, 26.37], [-1.76, 9.81, 25.7]], "largest_force_eV_per_A": 0.018}, "notes_on_the_results": {"known_limit": "The crystals have begun to react or mix, which the values include, where atoms have lost at least half of their shortest bonds to their own crystal and are bonded to the other: 1 O of MgV₂O₆ (from V to Ti). Against measurements of liquid metals on crystals with a gap, this method's works of separation did worse than predicting no change. They are those of ideal, clean faces, and can be many times the measured ones, above all on diamond, SiC and nitrides. Where a line on other endings gives only their values, their warnings weren't printed. Such an ending may have a field, charge in its bands, next to no gap or rearranged atoms, as about half of those in a test of junctions did. Our DFT code often warns that a k-mesh, which is shifted off Γ, lacks the crystal's symmetry. For 107 bulk crystals with that warning, the HSE06 gaps were within 0.1 eV of VASP's. Its effect on the slabs is untested."}, "run_times": ["structure search with the learned potential PET-MAD and D3 (189 atoms): 587 s on 16 vCPUs (AMD EPYC).", "r²SCAN+rVV10 potentials and edges of a bulk crystal in our DFT code (9 atoms): 6 s on 16 vCPUs (AMD EPYC).", "HSE06 band edges of a bulk crystal in our DFT code (9 atoms): 11 s on 16 vCPUs (Intel Xeon).", "r²SCAN+rVV10 relaxation of a slab in our DFT code, 5 runs (54 to 189 atoms): 36 to 976 s each on 16 vCPUs (AMD EPYC).", "r²SCAN+rVV10 single point of a slab in our DFT code, 5 runs (54 to 189 atoms): 46 to 508 s each on 16 vCPUs (AMD EPYC)."]}